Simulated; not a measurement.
{"reaction": "MoOCl4 + SiH(CH3)3 → MoH(O)Cl3 + SiCl(CH3)3", "what": "Exchange of ligands in the gas: Cl on Mo changes places with H on the Si of SiH(CH3)3.", "about": "One reaction of two uncharged molecules in the gas. The first is a precursor for atomic layer or chemical vapour deposition, a fragment of one or the product of its earlier exchanges, and the other a co-reactant, etchant, by-product or radical that it may meet. Such reactions run where doses overlap, and are only analogues of those on a surface. The reaction was listed by rule, so the same pair may react faster in another way, and its molecules may never have been made. Each is taken as a monomer, though some, such as BH3 and many of Al's, dimerise. Formulas show which atoms are joined, and no multiple bonds.", "method": {"program": "PySCF 2.15.1, in Gaussian basis sets with density fitting. Elements beyond Kr have scalar-relativistic core potentials, and lighter ones no relativity.", "search": "The learned potential OrbMol-v2 searched each molecule's shapes, conformers and spins. It sought the path from random guesses with the bonds half made, and by drawing the free molecules together, and followed each saddle down on both sides. Isomers of one complex are taken to interconvert freely.", "structures": "The lowest few forms of each molecule and the lowest path's saddles were relaxed in ωB97X-D3(BJ), in def2-TZVP with def2-SVP on C and H. So were that path's intermediates, and the reactants' complex and the deepest one where the potential binds them by over 34 kJ/mol, in one whole spin. That functional also gave the harmonic vibrations (by finite differences), the dipoles, the Mayer bond orders and the Hirshfeld charges, whose free atoms are spherical, spin-restricted Hartree–Fock ones.", "energies": "Single points on those structures in def2-TZVPD, with no counterpoise correction. ωB97M-V is the main method, and each molecule has the spin that is lowest in it. Open shells are unrestricted, and so is a singlet saddle, pair's complex or molecule with a partly filled d shell, where ωB97X-D3(BJ) finds that lower. Those states were tested for stability only in that functional, from which the others start. The d⁰ molecules of Cr, Ru and Os were tested too, unless a doubt says otherwise, but are taken as open shells only where all four functionals prefer that by 8 kJ/mol or more, since exact exchange favours it. Other singlet molecules are restricted and untested. r²SCAN has no exact exchange, and usually puts barriers too low. Spin–orbit coupling is left out, but for the levels of free O, OH and halogen atoms, which are from separate first-order PBE0 runs in our DFT code.", "CCSD(T)": "On restricted Hartree–Fock orbitals with a frozen core, in def2-TZVPP, plus MP2's change on going to def2-QZVPP. It isn't extrapolated to a complete basis. Transition metals' outer s and p shells, and the d shells of Ga to Br and In to I, are correlated in these valence bases with no counterpoise correction, which overbinds their saddles and complexes (by up to 26 kJ/mol, or 39%, in a few tests in MP2).", "thermal_terms": "Ideal gases at 1 bar, of rigid rotors with unscaled harmonic vibrations, each in one conformer. The entropy of modes under about 100 cm⁻¹ is damped by Grimme's formula. All the methods share these terms.", "rates": "Transition-state theory from the free reactants over each saddle, with Eckart's tunnelling. That is in series with their meeting, as hard spheres 5 Å across, and with the products' parting, by detailed balance with such a meeting (or for a single product, with its falling apart at kT/h). They're forward rates, in the limit of high pressure, with any complex in a steady state. An error of 10 kJ/mol changes one eightfold at 300 °C. The shared entropies' error can be tenfold too, and isn't in the spread."}, "known_errors": ["Against measurements on small molecules, ωB97M-V missed three of our five marks. Its reaction enthalpies are off by 7 kJ/mol on average (8%) in 27 cases with no transition metal, which passed, and by 20 (24%) in 14 with one, which missed. Its 16 rates of abstraction are off threefold on average, which passed. Its 12 other rates are off twentyfold, and their changes between like cases by 106%, which missed. The worst are its only two of transition metals: Ti(NMe2)4 with NH3 is ten million times too slow, for no known reason, and Fe(CO)4 with H2, which changes spin, 20,000 times too fast. Its 20 activation energies are off by 7 kJ/mol (42%), which missed. In that order CCSD(T), which lacks that Ti case, is off by 6%, 16%, elevenfold, eightfold and 21%. Four more cases have no calculated rate. Nearly all the rates are of silanes and germanes, and none is of Mo, W, Ru, Rh or Ir, nor of an exchange between centres, a silylation, an addition to an oxo or a transfer of O.", "In 47 random cases with a rate, most of them small, a separate search from other random starts gave one over ten times higher in 1 (2%), by 300,000 times, and over ten times lower in 2.", "DFT refines only the potential's lowest saddle for a stage, unless that fails. "], "molecules": {"MoOCl4": {"spin": "singlet", "reacting_bonds": ["Mo–Cl 2.27 Å, order 1.09"], "charges_e": ["Mo +0.82"], "dipole_D": 0.01, "symmetry_number": 4}, "SiH(CH3)3": {"spin": "singlet", "reacting_bonds": ["Si–H 1.49 Å, order 0.94"], "charges_e": ["Si +0.36"], "dipole_D": 0.64, "symmetry_number": 3}, "MoH(O)Cl3": {"spin": "singlet", "reacting_bonds": ["Mo–H 1.66 Å, order 0.90"], "charges_e": ["Mo +0.76"], "dipole_D": 0.32, "symmetry_number": 1}, "SiCl(CH3)3": {"spin": "singlet", "reacting_bonds": ["Si–Cl 2.08 Å, order 1.09"], "charges_e": ["Si +0.39"], "dipole_D": 2.32, "symmetry_number": 3}}, "reaction_enthalpy_at_298_K_kJ_mol": {"ωB97M-V": -75.8, "PW6B95-D3(BJ)": -58.1, "PBE0-D3(BJ)": -61.5, "r²SCAN-D4": -48.0, "CCSD(T)": -64.2, "range": "27.8 kJ/mol, 45% of their mean size", "signs": "agree"}, "of_which_zero_point_kJ_mol": 0.8, "reaction_entropy_at_298_K_J_mol_K": 16.5, "ωB97M-V_reaction_free_energy_at_1_bar_kJ_mol": {"100 °C": -82.1, "200 °C": -83.9, "300 °C": -85.8, "400 °C": -87.7}, "paths": [{"whole_spin": "singlet", "tries": 128, "path": "The lowest found. A lower one may exist.", "stages": [{"saddle_between": "the reactants' complex and the products' complex, by descents on the potential, whose saddle is like this one", "imaginary_mode_cm-1": "148i", "enthalpy_over_the_free_reactants_at_298_K_kJ_mol": {"ωB97M-V": 41.8, "PW6B95-D3(BJ)": 39.7, "PBE0-D3(BJ)": 40.4, "r²SCAN-D4": 50.7, "range": "11.0 kJ/mol, 25% of their mean size", "signs": "agree"}, "of_which_zero_point_kJ_mol": 3.8, "entropy_at_298_K_J_mol_K": -169.0, "parting": ["Mo–Cl 2.54 Å, order 0.64", "Si–H 1.69 Å, order 0.33"], "forming": ["Mo–H 1.76 Å, order 0.53", "Si–Cl 2.62 Å, order 0.37"], "other_bonds_between_the_two": ["Mo–Si 3.21 Å, order 0.21"], "charge_on_the_first_reactants_atoms_e": -0.12, "structure_Å": "Mo 0.00 0.00 0.00; Cl 1.66 -0.86 1.29; Cl 1.15 1.19 -1.50; Cl -2.07 -0.02 -0.99; Cl 0.46 -2.02 -1.47; O -0.46 1.10 1.13; C 0.10 -4.05 0.99; H -0.40 -4.89 1.50; H 0.71 -3.52 1.74; H 0.76 -4.44 0.21; Si -1.23 -2.95 0.31; H -0.76 -1.39 0.76; C -2.51 -2.63 1.65; H -3.08 -3.56 1.83; H -3.23 -1.85 1.33; H -2.05 -2.31 2.59; C -2.16 -3.56 -1.17; H -1.50 -4.10 -1.87; H -2.63 -2.73 -1.72; H -2.96 -4.23 -0.82"}]}], "rates": {"°C": [100, 200, 300, 400], "log10_rate_constant_cm3_per_molecule_and_s": {"ωB97M-V": [-21.2, -19.8, -19.0, -18.3], "PW6B95-D3(BJ)": [-20.9, -19.6, -18.8, -18.1], "PBE0-D3(BJ)": [-21.0, -19.7, -18.8, -18.2], "r²SCAN-D4": [-22.4, -20.8, -19.8, -19.0], "range": [1.5, 1.2, 1.0, 0.9]}, "ωB97M-V_log10_chance_per_collision": [-11.6, -10.4, -9.5, -8.9], "ωB97M-V_limited_at_300_°C_by": "a saddle", "ωB97M-V_tunnelling_factor_at_the_highest_saddle": [1.0, 1.0, 1.0, 1.0]}, "run_times": ["search over shapes, conformers and spins, with the learned potential OrbMol-v2, 4 runs (6 to 14 atoms): 17 to 31 s each on 4 vCPUs (AMD EPYC, Intel Xeon).", "ωB97X-D3(BJ) relaxations and vibrations, and single points in four functionals, in PySCF, 3 runs (6 to 14 atoms): 203 to 326 s each on 8 vCPUs (AMD EPYC, Intel Xeon).", "ωB97X-D3(BJ) relaxations and vibrations, and single points in four functionals, in PySCF (14 atoms): 213 s on 4 vCPUs (AMD EPYC).", "search for a reaction's path, with the learned potential OrbMol-v2, 2 runs (20 atoms): 385 to 876 s each on 16 vCPUs (AMD EPYC, Intel Xeon).", "ωB97X-D3(BJ) saddle search and vibrations, and single points in four functionals, in PySCF (20 atoms): 1,975 s on 16 vCPUs (AMD EPYC).", "CCSD(T) in a triple-zeta basis, and MP2 in that and a quadruple-zeta one, in PySCF, 3 runs (6 to 14 atoms): 295 to 525 s each on 8 vCPUs (AMD EPYC, Intel Xeon).", "CCSD(T) in a triple-zeta basis, and MP2 in that and a quadruple-zeta one, in PySCF (14 atoms): 504 s on 16 vCPUs (AMD EPYC)."]}